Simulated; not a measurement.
{"reaction": "Al(N(CH3)2)3 + OH → Al(CH3NCH2)(N(CH3)2)2 + H2O", "what": "Abstraction in the gas: OH takes H from C.", "about": "One reaction of two uncharged molecules in the gas. The first is a precursor for atomic layer or chemical vapour deposition, a fragment of one or the product of its earlier exchanges, and the other a co-reactant, etchant, by-product or radical that it may meet. Such reactions run where doses overlap, and are only analogues of those on a surface. The reaction was listed by rule, so the same pair may react faster in another way, and its molecules may never have been made. Each is taken as a monomer, though some, such as BH3 and many of Al's, dimerise. Formulas show which atoms are joined, and no multiple bonds.", "method": {"program": "PySCF 2.15.1, in Gaussian basis sets with density fitting. Elements beyond Kr have scalar-relativistic core potentials, and lighter ones no relativity.", "search": "The learned potential OrbMol-v2 searched each molecule's shapes, conformers and spins. It sought the path from random guesses with the bonds half made, and by drawing the free molecules together, and followed each saddle down on both sides. Isomers of one complex are taken to interconvert freely.", "structures": "The lowest few forms of each molecule and the lowest path's saddles were relaxed in ωB97X-D3(BJ), in def2-TZVP with def2-SVP on C and H. So were that path's intermediates, and the reactants' complex and the deepest one where the potential binds them by over 34 kJ/mol, in one whole spin. That functional also gave the harmonic vibrations (by finite differences), the dipoles, the Mayer bond orders and the Hirshfeld charges, whose free atoms are spherical, spin-restricted Hartree–Fock ones.", "energies": "Single points on those structures in def2-TZVPD, with no counterpoise correction. ωB97M-V is the main method, and each molecule has the spin that is lowest in it. Open shells are unrestricted, and so is a singlet saddle, pair's complex or molecule with a partly filled d shell, where ωB97X-D3(BJ) finds that lower. Those states were tested for stability only in that functional, from which the others start. The d⁰ molecules of Cr, Ru and Os were tested too, unless a doubt says otherwise, but are taken as open shells only where all four functionals prefer that by 8 kJ/mol or more, since exact exchange favours it. Other singlet molecules are restricted and untested. r²SCAN has no exact exchange, and usually puts barriers too low. Spin–orbit coupling is left out, but for the levels of free O, OH and halogen atoms, which are from separate first-order PBE0 runs in our DFT code.", "thermal_terms": "Ideal gases at 1 bar, of rigid rotors with unscaled harmonic vibrations, each in one conformer. The entropy of modes under about 100 cm⁻¹ is damped by Grimme's formula. All the methods share these terms.", "rates": "Transition-state theory from the free reactants over each saddle, with Eckart's tunnelling. That is in series with their meeting, as hard spheres 5 Å across, and with the products' parting, by detailed balance with such a meeting (or for a single product, with its falling apart at kT/h). They're forward rates, in the limit of high pressure, with any complex in a steady state. An error of 10 kJ/mol changes one eightfold at 300 °C. The shared entropies' error can be tenfold too, and isn't in the spread."}, "known_errors": ["Against measurements on small molecules, ωB97M-V missed three of our five marks. Its reaction enthalpies are off by 7 kJ/mol on average (8%) in 27 cases with no transition metal, which passed, and by 20 (24%) in 14 with one, which missed. Its 16 rates of abstraction are off threefold on average, which passed. Its 12 other rates are off twentyfold, and their changes between like cases by 106%, which missed. The worst are its only two of transition metals: Ti(NMe2)4 with NH3 is ten million times too slow, for no known reason, and Fe(CO)4 with H2, which changes spin, 20,000 times too fast. Its 20 activation energies are off by 7 kJ/mol (42%), which missed. In that order CCSD(T), which lacks that Ti case, is off by 6%, 16%, elevenfold, eightfold and 21%. Four more cases have no calculated rate. Nearly all the rates are of silanes and germanes, and none is of Mo, W, Ru, Rh or Ir, nor of an exchange between centres, a silylation, an addition to an oxo or a transfer of O.", "In 47 random cases with a rate, most of them small, a separate search from other random starts gave one over ten times higher in 1 (2%), by 300,000 times, and over ten times lower in 2.", "DFT refines only the potential's lowest saddle for a stage, unless that fails. "], "molecules": {"Al(N(CH3)2)3": {"spin": "singlet", "reacting_bonds": ["C–H 1.11 Å, order 0.95"], "charges_e": ["Al +0.58", "C -0.07"], "dipole_D": 0.0, "symmetry_number": 6}, "OH": {"spin": "doublet", "dipole_D": 1.75, "symmetry_number": 1}, "Al(CH3NCH2)(N(CH3)2)2": {"spin": "doublet", "charges_e": ["Al +0.59"], "dipole_D": 1.13, "symmetry_number": 1}, "H2O": {"spin": "singlet", "reacting_bonds": ["O–H 0.96 Å, order 1.00"], "dipole_D": 2.05, "symmetry_number": 2}}, "reaction_enthalpy_at_298_K_kJ_mol": {"ωB97M-V": -112.8, "PW6B95-D3(BJ)": -114.9, "PBE0-D3(BJ)": -113.8, "r²SCAN-D4": -117.8, "range": "5.0 kJ/mol, 4% of their mean size", "signs": "agree"}, "of_which_zero_point_kJ_mol": -3.1, "reaction_entropy_at_298_K_J_mol_K": 27.7, "ωB97M-V_reaction_free_energy_at_1_bar_kJ_mol": {"100 °C": -123.2, "200 °C": -126.3, "300 °C": -129.4, "400 °C": -132.6}, "paths": [{"whole_spin": "doublet", "tries": 88, "path": "The lowest found. A lower one may exist.", "stages": [{"no_barrier": "On the potential the free reactants can fall together into the products' complex with no barrier. ωB97X-D3(BJ) single points at 19 places on that approach, from +3 to -185 kJ/mol over those molecules in their lowest spins, show none over 4 kJ/mol, though one between two of them wouldn't show, and that functional and basis tend to bind more than ωB97M-V does."}], "lowest_complexes_found": [{"what": "the reactants' complex", "enthalpy_over_the_free_reactants_at_298_K_kJ_mol": {"ωB97M-V": -277.6, "PW6B95-D3(BJ)": -298.5, "PBE0-D3(BJ)": -295.0, "r²SCAN-D4": -320.9, "range": "43.3 kJ/mol, 15% of their mean size", "signs": "agree"}, "entropy_at_298_K_J_mol_K": -132.5, "parting": ["C–H 1.10 Å, order 0.95"], "forming": ["O–H 2.59 Å, order 0.00"], "other_bonds_between_the_two": ["Al–O 1.73 Å, order 1.16"], "charge_on_the_first_reactants_atoms_e": 0.28, "spin_on_them": 1.0}]}], "rates": {"no_saddle": "The methods enter only by the reaction's free energy, so their agreement says nothing of the rate's error.", "°C": [100, 200, 300, 400], "log10_rate_constant_cm3_per_molecule_and_s": {"hard spheres": [-9.2, -9.2, -9.2, -9.1]}, "ωB97M-V_log10_chance_per_collision": [0.0, 0.0, 0.0, 0.0], "ωB97M-V_limited_at_300_°C_by": "the reactants' meeting, so this is only a ceiling, and the need to line up can make the real rate far lower"}, "doubts": ["Some of these results are doubtful; see the notes after them."], "notes_on_the_results": {"doubts": ["At 100 °C and 1 bar a complex's free energy in ωB97M-V is 105 kJ/mol under both the free reactants' and the products'. So once collisions have cooled it the pair can be held there, and the products may come far more slowly than this rate, which counts only free reactants."]}, "run_times": ["search over shapes, conformers and spins, with the learned potential OrbMol-v2, 2 runs (27 to 28 atoms): 93 to 123 s each on 16 vCPUs (AMD EPYC).", "ωB97X-D3(BJ) relaxations and vibrations, and single points in four functionals, in PySCF (28 atoms): 1,302 s on 16 vCPUs (AMD EPYC).", "search over shapes, conformers and spins, with the learned potential OrbMol-v2, 2 runs (2 to 3 atoms): 9 to 13 s each on 4 vCPUs (Intel Xeon).", "ωB97X-D3(BJ) relaxations and vibrations, and single points in four functionals, in PySCF, 2 runs (2 to 3 atoms): 7 to 18 s each on 4 vCPUs (AMD EPYC).", "ωB97X-D3(BJ) relaxations and vibrations, and single points in four functionals, in PySCF (27 atoms): 4,614 s on 8 vCPUs (AMD EPYC).", "search for a reaction's path, with the learned potential OrbMol-v2 (30 atoms): 1,310 s on 16 vCPUs (AMD EPYC).", "ωB97X-D3(BJ) single points along a path, in PySCF (30 atoms): 2,210 s on 16 vCPUs (Intel Xeon).", "ωB97X-D3(BJ) relaxation of a complex, its vibrations, and single points in four functionals, in PySCF (30 atoms): 3,834 s on 16 vCPUs (AMD EPYC)."]}